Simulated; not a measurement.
{"property": "nucleation of a metal on a surface: a small cluster, flat against heaped", "metal": "Cu", "atoms": 6, "substrate": "α-cristobalite SiO₂(101) with 4.9 Si–CH₃ per nm²", "series": ["Cu clusters on α-cristobalite SiO₂(101) with 4.9 Si–CH₃ per nm², by the number of atoms", "Clusters of 6 atoms on α-cristobalite SiO₂(101) with 4.9 Si–CH₃ per nm², by the metal", "Clusters of 6 Cu atoms, by the substrate"], "slab": "The slab was cut from the bulk crystal, with two sheets of tetrahedra. Its lowest layers are held at the bulk's places, and their cut bonds are capped with H. Its top was annealed with the learned potential PET-MAD-S 1.6, and r²SCAN+rVV10 then chose among several forms. Its cell has 128 atoms.", "method": "Plane-wave PAW DFT, with a dipole correction, a 2×2 k-mesh and 0.03 eV of Gaussian smearing, from which the energies are extrapolated to none. r²SCAN+rVV10 (cutoff 570 eV) chose the structures. PBEsol (510 eV) and rev-vdW-DF2 (510 eV) relaxed those again wherever they give a value, with no wider search. All are on r²SCAN+rVV10's lattice. HSE06+D3(BJ) (510 eV) gives single points on r²SCAN+rVV10's structures. In the DFT code each final energy had a search for lower electronic states with collinear spins, which doesn't try every magnetic order. There is no spin–orbit, zero-point or thermal term, and no vibrations were calculated. The free atom is in each method's lowest state, which needn't be the real atom's.", "search": "The learned potentials PET-MAD-S v1.6.0 and PET-OMat-S v1.0.0 (with D3) and a third one relaxed 610 random, grown and altered starts, some of them as deep as the lone adatom, and any that split or came within 4.3 Å of its periodic image was dropped. r²SCAN+rVV10 at 450 eV on a 1×1 k-mesh shifted off Γ began to relax 26 of their low structures, and went on with 9, of which 4 had the full settings. A potential also chose some of the relaxations' steps, but every structure here ends on DFT's own forces (at most 0.06 eV/Å, or 0.08 in the other relaxed methods).", "definitions": "A cluster is heaped if an atom sits on top of others, or stands over 1.2 Å above one and clearly further from the slab, so an upright one counts. Any other is called flat, and can be tilted, puckered or even three-dimensional. Either may be a saddle. One under which a bond of the slab has parted counts apart, as reacted. Reactions, alloying and defects weren't searched for. But for their difference, the energies are of the lower of flat and heaped, and a positive binding is a gain.", "known_errors": "This method missed our own marks against measurements. In r²SCAN+rVV10, dimers' binding on metals had a median error of 47% (0.09 eV; always guessing the measured median gives 34%), too strong in 6 of 14, with the right sign in 10 of 11 changes over 0.1 eV. Lone atoms' binding, nearly all on metals, had a median error of 26% (0.53 eV; always guessing the measured median gives 15%), too strong in 21 of 26, with the right sign in 48 of 62 changes over 0.1 eV. Whether the flat cluster of six is the lower gave the observed wetting in 50 of 59 pairs, and wrongly said 'wets' in 9 and 'does not wet' in 0, while guessing that metals alone are wetted gets 50. No nitride, silica or passivated face was among these. A search of twice the effort from another seed, on 25 random pairs of this sort, ended over 0.1 eV lower for 8 of 129 structures and as much higher for 1 (by at most 1.2 eV, or 11% of that one's binding against free atoms). It found 6 forms that the first hadn't, and missed 3. With a denser mesh (and a metal one layer thicker) or a wider sheet, the binding per atom of 12 clusters of four against free atoms moved by at most 0.09 eV (2%). Heaped less flat moved by at most 0.11 eV (10% of its mean size), but for one case whose new search missed the lowest heap, by 2.0 eV.", "doubts": ["Some of these results are doubtful; see the notes after them."], "energies_eV": {"heaped less flat, for the whole cluster (positive if flat is lower)": {"r²SCAN+rVV10": -0.63, "rev-vdW-DF2": -0.26, "HSE06+D3(BJ)": -0.25}, "binding per atom, against lone adatoms": {"r²SCAN+rVV10": 1.8, "PBEsol": 1.95, "rev-vdW-DF2": 1.73, "HSE06+D3(BJ)": 1.6}, "binding of the last atom, against a lone adatom": {"r²SCAN+rVV10": 2.63, "PBEsol": 2.95, "rev-vdW-DF2": 2.5}, "energy per atom over the bulk metal": {"r²SCAN+rVV10": 1.85, "PBEsol": 1.78, "rev-vdW-DF2": 1.61}, "binding per atom, against free atoms": {"r²SCAN+rVV10": 2.28, "PBEsol": 2.3, "rev-vdW-DF2": 1.99, "HSE06+D3(BJ)": 1.84}, "binding against two clusters, of 4 and 2 atoms": {"r²SCAN+rVV10": 2.27, "PBEsol": 2.45, "rev-vdW-DF2": 1.9, "HSE06+D3(BJ)": 1.74}, "binding against two clusters, of 3 and 3 atoms": {"r²SCAN+rVV10": 3.25, "PBEsol": 3.49, "rev-vdW-DF2": 2.84}}, "agreement_on_the_sign": {"heaped less flat, for the whole cluster (positive if flat is lower)": "all 3 methods agree", "binding per atom, against lone adatoms": "all 4 methods agree"}, "changes_of_form": ["In PBEsol the flat cluster became heaped."], "structures_in_r²SCAN+rVV10": {"surface_cell_ang": [[12.86, 0.0], [-2.05, 12.69]], "flat": {"shape": "planar", "raised_atoms": 0, "distances_between_neighbours_ang": [2.3, 2.31, 2.31, 2.31, 2.31, 2.32, 2.33, 2.36, 2.36], "each_atom's_nearest_in_the_slab_ang": ["H 2.41", "H 2.53, H 2.72", "H 2.86, H 3.00, H 3.04", "H 2.93, H 3.00, H 3.16", "H 2.41", "H 1.99, C 2.61"], "heights_over_the_clean_slab's_highest_atom_but_H_ang": [2.27, 2.09, 1.94, 2.12, 1.97, 1.74], "largest_move_of_a_slab_atom_but_H_ang": 0.12, "bader_charge_e": 0.08, "atoms'_Hirshfeld_moments_muB": [0.0, 0.0, 0.0, 0.0, 0.0, 0.0], "moment_of_the_cell_muB": 0.0, "highest_filled_and_lowest_empty_level_on_the_mesh_from_the_vacuum_eV": [-4.71, -2.82], "binding_within_the_cluster_lifted_off_and_frozen_eV": 12.33, "binding_of_that_frozen_cluster_to_the_slab_eV": 0.74, "distance_to_its_periodic_image_ang": 8.6, "atoms_from_its_middle_ang": ["Cu -0.43 1.27 0.25", "Cu 1.34 -0.24 0.07", "Cu 0.89 -2.51 -0.08", "Cu -2.61 0.49 0.10", "Cu -0.88 -1.03 -0.05", "Cu 1.69 2.03 -0.28"], "nearest_slab_atoms_ang": ["H 2.10 2.79 -2.07", "H -2.64 -2.06 -1.33", "H -1.13 2.24 -1.84", "H 2.80 -1.02 -1.85", "C 2.94 3.50 -2.03", "H 2.17 0.54 -2.40", "H 2.71 4.31 -1.33", "H 3.84 2.98 -1.69", "H 1.10 -5.07 -1.33", "H -1.51 -3.36 -1.73", "H 0.00 3.57 -2.17", "C 2.99 -0.17 -2.53", "C -2.44 -2.88 -2.04", "H -5.12 -0.10 -1.72", "C -0.90 3.07 -2.53"]}, "heaped": {"shape": "three-dimensional", "raised_atoms": 4, "distances_between_neighbours_ang": [2.27, 2.32, 2.33, 2.33, 2.37, 2.37, 2.38, 2.38, 2.42, 2.42, 2.44, 2.53], "each_atom's_nearest_in_the_slab_ang": ["O 2.09", "H 3.33", "H 3.38", "H 3.42", "H 1.86, H 1.88, C 2.21", "H 3.07, H 3.09, H 3.17"], "heights_over_the_clean_slab's_highest_atom_but_H_ang": [0.3, 2.47, 3.08, 3.39, 1.2, 1.86], "largest_move_of_a_slab_atom_but_H_ang": 0.24, "bader_charge_e": 0.02, "atoms'_Hirshfeld_moments_muB": [0.0, 0.0, 0.0, 0.0, 0.0, 0.0], "moment_of_the_cell_muB": 0.0, "highest_filled_and_lowest_empty_level_on_the_mesh_from_the_vacuum_eV": [-4.14, -3.01], "binding_within_the_cluster_lifted_off_and_frozen_eV": 12.29, "binding_of_that_frozen_cluster_to_the_slab_eV": 1.41, "distance_to_its_periodic_image_ang": 9.7, "atoms_from_its_middle_ang": ["Cu -1.37 -0.30 -1.75", "Cu -1.06 0.44 0.42", "Cu 0.73 1.79 1.03", "Cu 1.08 -0.53 1.34", "Cu 0.81 0.33 -0.85", "Cu -0.19 -1.73 -0.19"], "nearest_slab_atoms_ang": ["H 2.13 -0.43 -1.91", "H 1.30 1.15 -2.47", "O -1.90 -0.64 -3.74", "C 2.16 0.46 -2.59", "H -3.72 -1.64 -1.38", "H 3.07 1.02 -2.38", "H -2.56 -2.90 -1.80", "C -3.46 -2.38 -2.14", "H 0.20 -4.54 -1.35", "Si -3.22 -1.64 -3.80", "H -1.90 2.76 -1.82", "Si -0.91 0.13 -4.81", "H 1.20 3.38 -1.92", "O -0.78 1.67 -4.37"]}}, "states_in_HSE06+D3(BJ)": {"flat": {"moment_of_the_cell_muB": 0.0, "highest_filled_and_lowest_empty_level_on_the_mesh_from_the_vacuum_eV": [-5.13, -2.45]}, "heaped": {"moment_of_the_cell_muB": 0.0, "highest_filled_and_lowest_empty_level_on_the_mesh_from_the_vacuum_eV": [-4.18, -2.61]}, "clean slab": {"band_edges_from_the_vacuum_on_a_2x2_mesh_through_Gamma_eV": [-8.12, -0.72]}, "D3's_part_of_heaped_less_flat_which_can_jump_with_coordination_eV": -0.04}, "lone_adatom": {"binding_against_the_free_atom_eV": {"r²SCAN+rVV10": 0.48, "PBEsol": 0.35, "rev-vdW-DF2": 0.26, "HSE06+D3(BJ)": 0.24}, "in_r²SCAN+rVV10": {"each_atom's_nearest_in_the_slab_ang": ["O 2.10"], "heights_over_the_clean_slab's_highest_atom_but_H_ang": [0.25], "largest_move_of_a_slab_atom_but_H_ang": 0.11, "bader_charge_e": 0.03, "atoms'_Hirshfeld_moments_muB": [0.8], "moment_of_the_cell_muB": 1.0, "highest_filled_and_lowest_empty_level_on_the_mesh_from_the_vacuum_eV": [-3.98, -2.46]}}, "free_atom's_unpaired_electrons": {"r²SCAN+rVV10": 1.0, "PBEsol": 1.0, "rev-vdW-DF2": 1.0, "HSE06+D3(BJ)": 1.0}, "bulk_metal_cohesive_energy_eV": {"r²SCAN+rVV10": 4.14, "PBEsol": 4.08, "rev-vdW-DF2": 3.6}, "clean_slab_in_r²SCAN+rVV10": {"band_edges_from_the_vacuum_on_a_2x2_mesh_through_Gamma_eV": [-7.33, -0.64]}, "other_runs": "Those of the lone adatom, the clean slab and the other references are in this pair's record of two atoms, and each smaller cluster's in its own.", "notes_on_the_results": {"doubts": ["The flat cluster rests on top of the surface's caps, 1.4 Å higher than the foot of the heaped one, which reaches between them, so heaped less flat isn't a preference of shape. Starts at the lone adatom's depth left no lower intact flat one, though a flat one between them may have been missed."]}, "run_times": ["relaxations with a learned potential, and not DFT, 5 runs (134 atoms): 1 to 28 s each on one shared H100.", "search for a cluster's structures on the learned potential PET-MAD-S v1.6.0 (134 atoms): 1,521 s on 8 vCPUs (AMD EPYC).", "search for a cluster's structures on the learned potential PET-OMat-S v1.0.0 (134 atoms): 739 s on 8 vCPUs (Intel Xeon).", "r²SCAN+rVV10 points of a first look at a cluster, in the DFT code, 10 runs (134 atoms): 114 to 579 s each on 8 vCPUs (AMD EPYC, AMD EPYC 9755, Intel Xeon).", "r²SCAN+rVV10 points of a first look at a cluster (first steps chosen on PET-MAD-S v1.6.0, corrected to them), in the DFT code, 8 runs (134 atoms): 183 to 457 s each on 8 vCPUs (AMD EPYC, Intel Xeon).", "r²SCAN+rVV10 points of a first look at a cluster (first steps chosen on PET-OMat-S v1.0.0, corrected to them), in the DFT code, 8 runs (134 atoms): 200 to 528 s each on 8 vCPUs (AMD EPYC, AMD EPYC 9755, Intel Xeon).", "r²SCAN+rVV10 points that relax a cluster, in the DFT code, 7 runs (134 atoms): 95 to 394 s each on 8 vCPUs (AMD EPYC, AMD EPYC 9755, Intel Xeon).", "r²SCAN+rVV10 points that relax a cluster (first steps chosen on PET-MAD-S v1.6.0, corrected to them), in the DFT code (134 atoms): 45 s on 8 vCPUs (AMD EPYC).", "r²SCAN+rVV10 points that relax a cluster, with the search for lower states, in the DFT code, 4 runs (134 atoms): 648 to 1,797 s each on 16 vCPUs (Intel Xeon).", "r²SCAN+rVV10 points that relax a cluster, with the search for lower states (first steps chosen on PET-MAD-S v1.6.0, corrected to them), in the DFT code (134 atoms): 840 s on 16 vCPUs (Intel Xeon).", "search for a cluster's structures at the lone adatom's depth, on the learned potential PET-MAD-S v1.6.0 (134 atoms): 581 s on 16 vCPUs (AMD EPYC).", "search for a cluster's structures at the lone adatom's depth, on the learned potential PET-OMat-S v1.0.0 (134 atoms): 423 s on 16 vCPUs (AMD EPYC).", "r²SCAN+rVV10 points that relax a cluster (first steps chosen on PET-OMat-S v1.0.0, corrected to them), in the DFT code (134 atoms): 397 s on 8 vCPUs (Intel Xeon).", "PBEsol points that relax a cluster, with the search for lower states, in the DFT code, 2 runs (134 atoms): 223 to 286 s each on 16 vCPUs (AMD EPYC, Intel Xeon 6975P-C).", "rev-vdW-DF2 points that relax a cluster, with the search for lower states, in the DFT code, 2 runs (134 atoms): 233 to 298 s each on 16 vCPUs (AMD EPYC, Intel Xeon 6975P-C).", "HSE06+D3(BJ) single point of a cluster on its slab, with the search for lower states, in the DFT code, 2 runs (134 atoms): 1,516 to 2,004 s each on 32 vCPUs (AMD EPYC, Intel Xeon).", "r²SCAN+rVV10 single points of a cluster lifted off its slab, with the search for lower states, in the DFT code, 2 runs (6 atoms): 83 to 609 s each on 8 vCPUs (AMD EPYC, AMD EPYC 9755)."]}